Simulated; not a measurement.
{"formula": "Au2Ge", "space_group": "Pbcn", "property": "pair of antisites", "of": {"defect": "Au and Ge on each other's sites", "charge": 0}, "method": {"name": "r²SCAN supercell, relaxed in a fixed cell", "program": "dft", "known_error": "It wasn't checked against measurement; in our tests larger cells changed it by up to 0.52 eV, and may change it by more where the two atoms aren't neighbours or leave their sites."}, "notes": ["An element's sites are numbered in the order in which the structure lists them.", "The values leave out spin–orbit coupling."], "caution": "The crystal's structure or ground state is in some doubt; see the notes after the results.", "values": {"energy_to_exchange_two_nearby_atoms_eV": null}, "structure": {"cell": {"a": 5.73, "b": 6.985, "c": 11.327}, "sites": [["Au", "4a", 0, 0, 0], ["Au", "4c", 0, 0.0548, 0.25], ["Au", "8d", 0.0609, 0.3388, 0.6315], ["Ge", "8d", 0.1315, 0.3298, 0.3923]], "relaxed_in": "r²SCAN", "starting_structure": "a guess, made by putting other elements into another crystal's structure, and relaxing or resizing it with learned potentials"}, "ground_state": {"method": "r²SCAN", "program": "dft", "energy_above_hull_meV_per_atom": 129, "magnetic_order": "none"}, "notes_on_the_results": {"notes": ["Its energy isn't settled. Of the 62 atoms over 5.0 Å away, it moves 50 by more than the 0.5 Å that is allowed. The largest such move is Au's 2.43 Å, so the supercell may be too small for it, or the crystal unstable. The crystal itself has a lower form, into which the defect lets it relax. With both atoms back on their own sites, the supercell of 96 atoms relaxes to 26 meV per atom under the crystal, or 2.52 eV in all. There Au has moved furthest, by 2.40 Å, and to within 0.1 Å the space group is P1. In a supercell of 96 atoms that repeats every 13.3 Å, the calculation gave 0.06 eV for the exchange of Au3–Ge (2.74 Å). The swap is set against the supercell relaxed without it, which lies 2.52 eV under the undistorted crystal. A lone swap's energy in this crystal may be very different, so nothing here counts as a value. A learned potential (PET-OMat) gave DFT its first guess.", "The remaining notes are on the crystal's structure and ground state.", "The crystal's relaxation moved far from the starting structure."]}, "run_times": {"this_property": ["The learned potential PET-OMat, relaxations of a supercell with an antisite pair (96 atoms, 4 defect positions): 2.8 min on 16 vCPUs (Intel Xeon).", "r²SCAN relaxation in a fixed cell, 8 runs (96 atoms, 2×2×2 k-mesh): from 4.3 min (14 steps) to 15 min (31 steps) on 16 vCPUs, summing to 83 min.", "r²SCAN single point, 4 runs: from 47 s (24 atoms, 420 k-points) to 27 min (96 atoms, 105 k-points) on 16 vCPUs, summing to 51 min.", "r²SCAN single point (24 atoms, 32 k-points): 30 s on 4 vCPUs (Intel Xeon).", "Together these used 36 vCPU-hours.", "Its runs, timed or not, include those on the perfect crystal."]}}